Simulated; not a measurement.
{"material": "Fm-3m Au(100) on Pca2₁ CoAsS(010)", "family": "metals on semiconductors and insulators", "design": {"substrate": "CoAsS", "film": "Au", "fit": 1}, "method": "One abrupt interface between two stoichiometric slabs in vacuum, at 0 K, with the film strained to the substrate. Indices are on the axes of each space group's standard setting. Each crystal was relaxed beforehand in r²SCAN+rVV10 in VASP. The learned potential PET-MAD ranked its faces and endings, and with D3 chose the arrangement, and but for magnetic metals and some other magnets set the film's thinning and inner displacements and each slab's far face, which DFT holds as they are. r²SCAN+rVV10 in our DFT code (PAW, 480 eV, dipole correction) relaxed up to 6 Å on each side of the interface, and the same atoms of each slab alone, for up to three pairs of endings. The values are those of the pair with the highest work of separation less the cost of its two cuts, which is the potential's less what the bare slabs gain in DFT. Band edges are those of the unstrained bulk crystals in HSE06, plus any spin–orbit shift from r²SCAN in VASP, lined up by the atoms' potentials in each slab's middle, and followed to the interface along any field there.", "check_against_measurements": {"summary": "The barriers were compared with published measurements on 249 pairs, whatever face was measured and with a pair's two barriers related by its measured gap, and were 0.45 eV off for electrons and 0.53 for holes (root mean square), with the largest misses on wide gaps. Their differences between two substrates under one metal beat predicting none, though for electrons only narrowly without the gaps of over 5 eV, but those between two metals on one substrate didn't: they were 0.44 eV off against 0.38, though 70% of those measured at 0.2 eV or more had the right sign. The works were compared with those of 62 pairs, mostly from liquid drops on ceramics or glass and then raised by 28% (the median by which the solid metals' calculated surface energies exceed their liquids' measured surface tensions), and were 0.76 J/m² too high on average, most of all on nitrides, SiC and diamond, and their differences were worse than predicting none (1.04 against 0.54 J/m²). The dipole is unchecked. Where two metals' barriers were calculated to differ by 0.65 eV or more, the measured difference was typically a third of that, so a ranking of metals is the calculation's, and may not hold in real contacts. The 25 electron barriers that were calculated at 0.6 eV or less, with 1.5 eV or more for holes, were 0.5 eV too low on average. About a fifth of the library was added after this comparison: most of its magnets, ordered alloys and semimetals, every crystal of over 24 atoms, and those with Pr, Nd or a noble gas. Eleven electron barriers with those metals, seven of them Cr's, were then 0.77 eV off, or 0.43 without Cr on BN, which was 2.2 eV too low. Three more were stopped unfinished.", "properties": {"electron barrier": {"bar": "missed, with an error in a change of substrate of 0.63 eV, against a bar of 0.40 and 1.31 for predicting no change", "least_change_taken_as_resolved": "0.65 eV"}, "hole barrier": {"bar": "missed, with an error in a change of substrate of 0.80 eV, against a bar of 0.40 and 1.71 for predicting no change", "least_change_taken_as_resolved": "0.8 eV"}}, "failed": {"a barrier's change between two metals on one substrate": "an error of 0.44 eV, against a bar of 0.40 and 0.38 for predicting no change", "work of separation": "an error in a change of 1.04 J/m², against a bar of 0.45 and 0.54 for predicting no change"}}, "warnings": ["Nothing tests how far the two crystals would react in time, or whether this interface could be grown. Other faces, endings or oxygen contents can give very different values."], "caution": "Some of these results are doubtful; see the notes after them.", "substrate": {"formula": "CoAsS", "space_group": "Pca2_1", "lattice_lengths_A": [5.544, 5.55, 5.539], "face": "(010)", "cells_in_the_ending": 1, "outer_planes_before_relaxing": "S₂, Co₂ at 0.6 Å, As₂ at 1.3 Å, As₂ at 2.8 Å", "on_the_relaxed_bare_face": "each element's outermost atom lies at a depth of 0.0 Å for S, 0.7 Å for Co and 1.2 Å for As", "hse06_gap_eV": 1.78, "r2scan_rvv10_gap_without_spin_orbit_coupling_eV": 1.12, "spin_orbit_coupling_included": true, "bare_ionisation_energy_eV": 6.12, "bare_electron_affinity_eV": 4.33}, "film": {"formula": "Au", "space_group": "Fm-3m", "lattice_lengths_A": [4.112, 4.112, 4.112], "face": "(100)", "cells_in_the_ending": 1, "outer_planes_before_relaxing": "Au, Au at 2.1 Å", "note": "The lattice lengths are the unstrained crystal's, and the bare levels the strained film's.", "bare_work_function_eV": 5.33}, "fit": "4 cells of Au(100) on 1 of CoAsS(010), with [01-1] along [001], in 30.7 Å² and 72 atoms; the film is strained by −4.7% and −4.8% in the plane and +6.9% along its normal", "values": {"electron_barrier_eV": 0.8, "hole_barrier_eV": 0.99, "work_of_separation_J_per_m2": 1.36, "shortest_distance_across_A": 2.41, "interface_dipole_eV": 0.19}, "standard_errors": {}, "definitions": {"electron_barrier_eV": "The substrate's conduction edge less the Fermi level.", "hole_barrier_eV": "The Fermi level less the substrate's valence edge.", "work_of_separation_J_per_m2": "The energy to part the interface into two relaxed slabs, with the film still strained.", "shortest_distance_across_A": "The shortest distance between an atom of the substrate and one of the film.", "interface_dipole_eV": "How far joining raises the film's levels against the substrate's, from where a common vacuum level puts them."}, "search": ["the learned potential PET-MAD, with D3's dispersion, relaxed 32 placings, and has a work of separation of 1.38 J/m² for this one", "CoAsS ends, before relaxing and in one cell of its face, in S₂, Co₂ at 0.6 Å, As₂ at 1.3 Å, As₂ at 2.8 Å"], "other_endings": [], "bonding": "shortest distance across 2.41 Å (Au–S, the film's atom first); contacts within 1.17 times their covalent radii and 0.7 Å of both atoms' shortest: Au–S 6.5 per nm² at 2.41 Å, Au–Co 6.5 per nm² at 2.74 Å", "structure": {"cell_A": [[5.539, 0.0, 0.0], [0.0, 5.544, 0.0], [0.0, 0.0, 48.0]], "symbols": "S S Co Co As As As As Co Co S S S S Co Co As As As As Co Co S S S S Co Co As As As As Co Co S S S S Co Co As As As As Co Co S S Au Au Au Au Au Au Au Au Au Au Au Au Au Au Au Au Au Au Au Au Au Au Au Au", "substrate_atoms": 48, "positions_from_the_learned_potential_A": [[3.51, 4.84, 7.07], [0.74, 3.47, 7.07], [5.51, 5.44, 7.75], [2.74, 2.87, 7.75], [2.1, 0.67, 8.26], [4.87, 2.1, 8.26], [4.87, 4.87, 9.82], [2.1, 3.44, 9.82], [2.76, 0.04, 10.52], [5.53, 2.73, 10.52], [0.68, 0.66, 11.11], [3.45, 2.11, 11.12], [3.44, 4.89, 12.57], [0.67, 3.43, 12.57], [0.0, 5.52, 13.18], [2.77, 2.8, 13.18], [2.12, 0.66, 13.89], [4.89, 2.11, 13.89], [4.89, 4.88, 15.34], [2.12, 3.44, 15.34], [2.77, 0.03, 16.06], [0.0, 2.74, 16.06], [0.67, 0.65, 16.67], [3.44, 2.12, 16.67], [3.44, 4.89, 18.12], [0.67, 3.43, 18.12], [0.0, 5.52, 18.73], [2.77, 2.8, 18.73], [2.12, 0.66, 19.44], [4.89, 2.11, 19.44], [4.89, 4.88, 20.89], [2.12, 3.44, 20.89], [2.77, 0.03, 21.61], [0.0, 2.74, 21.61], [0.67, 0.65, 22.22], [3.44, 2.12, 22.22], [3.44, 4.88, 23.67], [0.67, 3.43, 23.67], [5.53, 5.5, 24.27], [2.76, 2.82, 24.27], [2.11, 0.68, 24.96], [4.88, 2.1, 24.96], [4.85, 4.84, 26.51], [2.08, 3.48, 26.51], [2.75, 0.09, 27.09], [5.52, 2.69, 27.09], [0.75, 0.71, 27.64], [3.52, 2.06, 27.64], [1.85, 4.16, 40.93], [0.46, 0.01, 38.71], [1.85, 4.17, 36.49], [0.47, 0.01, 34.28], [1.85, 4.15, 32.07], [0.44, 0.01, 29.94], [4.61, 4.16, 40.93], [3.23, 0.01, 38.71], [4.62, 4.17, 36.49], [3.23, 0.01, 34.3], [4.62, 4.17, 32.07], [3.22, 5.47, 29.78], [1.85, 1.39, 40.93], [0.46, 2.78, 38.71], [1.85, 1.4, 36.49], [0.46, 2.79, 34.3], [1.84, 1.39, 32.1], [0.45, 2.84, 29.79], [4.61, 1.39, 40.93], [3.23, 2.78, 38.71], [4.62, 1.4, 36.49], [3.23, 2.79, 34.28], [4.61, 1.39, 32.1], [3.21, 2.75, 29.94]], "relaxed_positions_A": [[3.51, 4.84, 7.07], [0.74, 3.47, 7.07], [5.51, 5.44, 7.75], [2.74, 2.87, 7.75], [2.1, 0.67, 8.26], [4.87, 2.1, 8.26], [4.87, 4.87, 9.82], [2.1, 3.44, 9.82], [2.76, 0.04, 10.52], [5.53, 2.73, 10.52], [0.68, 0.66, 11.11], [3.45, 2.11, 11.12], [3.44, 4.89, 12.57], [0.67, 3.43, 12.57], [0.0, 5.52, 13.18], [2.77, 2.8, 13.18], [2.12, 0.66, 13.89], [4.89, 2.11, 13.89], [4.89, 4.88, 15.34], [2.12, 3.44, 15.34], [2.77, 0.03, 16.06], [0.0, 2.74, 16.06], [0.67, 0.65, 16.67], [3.44, 2.12, 16.67], [3.44, 4.89, 18.12], [0.67, 3.43, 18.12], [0.0, 5.52, 18.73], [2.77, 2.8, 18.73], [2.12, 0.66, 19.44], [4.89, 2.11, 19.44], [4.89, 4.88, 20.89], [2.12, 3.44, 20.89], [2.77, 0.03, 21.61], [0.0, 2.74, 21.61], [0.67, 0.65, 22.22], [3.44, 2.12, 22.22], [3.44, 4.89, 23.67], [0.67, 3.43, 23.67], [5.53, 5.51, 24.28], [2.76, 2.81, 24.28], [2.11, 0.68, 24.96], [4.88, 2.1, 24.96], [4.87, 4.84, 26.5], [2.1, 3.47, 26.5], [2.76, 0.08, 27.1], [5.53, 2.69, 27.1], [0.76, 0.71, 27.64], [3.53, 2.06, 27.64], [1.87, 4.16, 40.88], [0.49, -0.0, 38.65], [1.88, 4.16, 36.44], [0.5, 0.0, 34.23], [1.89, 4.17, 32.06], [0.49, 0.08, 29.94], [4.64, 4.16, 40.88], [3.26, -0.0, 38.65], [4.65, 4.16, 36.44], [3.26, 0.0, 34.29], [4.66, 4.16, 32.06], [3.27, 5.42, 29.78], [1.87, 1.38, 40.88], [0.49, 2.77, 38.65], [1.88, 1.39, 36.44], [0.49, 2.78, 34.29], [1.88, 1.4, 32.09], [0.5, 2.9, 29.78], [4.64, 1.38, 40.88], [3.26, 2.77, 38.65], [4.65, 1.39, 36.44], [3.27, 2.78, 34.23], [4.65, 1.38, 32.09], [3.26, 2.7, 29.94]], "largest_force_eV_per_A": 0.027}, "notes_on_the_results": {"known_limit": "Against measurements of liquid metals on crystals with a gap, this method's works of separation did worse than predicting no change. They are those of ideal, clean faces, and can be many times the measured ones, above all on diamond, SiC and nitrides. "}, "run_times": ["structure search with the learned potential PET-MAD and D3 (72 atoms): 142 s on 16 vCPUs (AMD EPYC).", "r²SCAN+rVV10 potentials and edges of a bulk crystal in our DFT code (12 atoms): 11 s on 16 vCPUs (Intel Xeon).", "HSE06 band edges of a bulk crystal in our DFT code (12 atoms): 16 s on 16 vCPUs (AMD EPYC).", "r²SCAN+rVV10 relaxation of a slab in our DFT code, 3 runs (24 to 72 atoms): 57 to 585 s each on 16 vCPUs (Intel Xeon).", "r²SCAN+rVV10 single point of a slab in our DFT code, 3 runs (24 to 72 atoms): 39 to 524 s each on 16 vCPUs (Intel Xeon)."]}